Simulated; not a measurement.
{"series": "The (100) films of Au (fcc)", "what_changes": "the thickness", "about": "These values are gathered from the members' own records, and the series may have further members that aren't given here. A pair of members is compared in the methods that have both. The methods disagree on it if two put it in opposite orders, each by more than any stated margin, and it's otherwise too close to tell if one is within that margin. Signs are counted likewise. A percentage is null where the mean size is within the margin. Agreement between methods doesn't show that they're right.", "quantities": [{"quantity": "the ballistic conductance per area along [011], in 1/(fΩ m²)", "methods_and_checks": ["Plane-wave DFT in VASP, for perfect, free-standing cuts through the crystal, relaxed in r²SCAN in their shortest repeat, and scaled to each other method's lattice. PBEsol+SOC has spin–orbit coupling. Sizes are nominal. The ballistic conductance counts the open channels at 300 K, and isn't a resistivity. It hasn't been checked against measurements."], "members": [{"member": "0.41 nm, of Au2", "r²SCAN": 0.991, "PBEsol": 1.02, "RPBE": 0.956, "PBEsol+SOC": 1.02}, {"member": "0.62 nm, of Au3", "r²SCAN": 0.961, "PBEsol": 0.994, "RPBE": 0.915, "PBEsol+SOC": 1.0}, {"member": "1.24 nm, of Au6", "r²SCAN": 0.846, "PBEsol": 0.856, "RPBE": 0.822, "PBEsol+SOC": 0.847}, {"member": "1.86 nm, of Au9", "r²SCAN": 0.864, "PBEsol": 0.874, "RPBE": 0.839, "PBEsol+SOC": 0.868}, {"member": "3.10 nm, of Au15", "r²SCAN": 0.882, "PBEsol": 0.877, "RPBE": 0.859, "PBEsol+SOC": 0.881}], "agreement": {"margin": 0.03, "all methods": {"on_each_member's_sign": {"agree": 5, "disagree": 0}, "on_each_pair's_order": {"agree": 6, "disagree": 0, "too_close_to_tell": 4}}, "PBEsol against r²SCAN": {"on_each_member's_sign": {"agree": 5, "disagree": 0}, "on_each_pair's_order": {"agree": 6, "disagree": 0, "too_close_to_tell": 4}, "mean_difference": 0.0154, "mean_absolute_difference_as_percent_of_the_mean_size": 1.9, "mean_absolute_difference_in_changes_between_members_as_percent_of_their_mean_size": 24.5}, "RPBE against r²SCAN": {"on_each_member's_sign": {"agree": 5, "disagree": 0}, "on_each_pair's_order": {"agree": 7, "disagree": 0, "too_close_to_tell": 3}, "mean_difference": -0.0306, "mean_absolute_difference_as_percent_of_the_mean_size": 3.4, "mean_absolute_difference_in_changes_between_members_as_percent_of_their_mean_size": 14.7}, "PBEsol+SOC against r²SCAN": {"on_each_member's_sign": {"agree": 5, "disagree": 0}, "on_each_pair's_order": {"agree": 7, "disagree": 0, "too_close_to_tell": 3}, "mean_difference": 0.0144, "mean_absolute_difference_as_percent_of_the_mean_size": 1.6, "mean_absolute_difference_in_changes_between_members_as_percent_of_their_mean_size": 27.9}}}, {"quantity": "the ballistic conductance per area along [001], in 1/(fΩ m²)", "methods_and_checks": ["Plane-wave DFT in VASP, for perfect, free-standing cuts through the crystal, relaxed in r²SCAN in their shortest repeat, and scaled to each other method's lattice. PBEsol+SOC has spin–orbit coupling. Sizes are nominal. The ballistic conductance counts the open channels at 300 K, and isn't a resistivity. It hasn't been checked against measurements."], "members": [{"member": "0.41 nm, of Au2", "r²SCAN": 1.02, "PBEsol": 1.05, "RPBE": 0.987, "PBEsol+SOC": 1.05}, {"member": "0.62 nm, of Au3", "r²SCAN": 0.972, "PBEsol": 0.993, "RPBE": 0.924, "PBEsol+SOC": 0.987}, {"member": "1.24 nm, of Au6", "r²SCAN": 0.806, "PBEsol": 0.796, "RPBE": 0.786, "PBEsol+SOC": 0.775}, {"member": "1.86 nm, of Au9", "r²SCAN": 0.821, "PBEsol": 0.822, "RPBE": 0.801, "PBEsol+SOC": 0.809}, {"member": "3.10 nm, of Au15", "r²SCAN": 0.831, "PBEsol": 0.83, "RPBE": 0.819, "PBEsol+SOC": 0.831}], "agreement": {"margin": 0.03, "all methods": {"on_each_member's_sign": {"agree": 5, "disagree": 0}, "on_each_pair's_order": {"agree": 7, "disagree": 0, "too_close_to_tell": 3}}, "PBEsol against r²SCAN": {"on_each_member's_sign": {"agree": 5, "disagree": 0}, "on_each_pair's_order": {"agree": 7, "disagree": 0, "too_close_to_tell": 3}, "mean_difference": 0.0082, "mean_absolute_difference_as_percent_of_the_mean_size": 1.4, "mean_absolute_difference_in_changes_between_members_as_percent_of_their_mean_size": 17.6}, "RPBE against r²SCAN": {"on_each_member's_sign": {"agree": 5, "disagree": 0}, "on_each_pair's_order": {"agree": 7, "disagree": 0, "too_close_to_tell": 3}, "mean_difference": -0.0266, "mean_absolute_difference_as_percent_of_the_mean_size": 3.0, "mean_absolute_difference_in_changes_between_members_as_percent_of_their_mean_size": 14.7}, "PBEsol+SOC against r²SCAN": {"on_each_member's_sign": {"agree": 5, "disagree": 0}, "on_each_pair's_order": {"agree": 7, "disagree": 0, "too_close_to_tell": 3}, "mean_difference": 0.0004, "mean_absolute_difference_as_percent_of_the_mean_size": 2.0, "mean_absolute_difference_in_changes_between_members_as_percent_of_their_mean_size": 25.7}}}, {"quantity": "the excess energy over the bulk and any surplus element, for the nominal surface, as a mean of both faces, in J/m²", "methods_and_checks": ["Plane-wave DFT in VASP, for perfect, free-standing cuts through the crystal, relaxed in r²SCAN in their shortest repeat, and scaled to each other method's lattice. PBEsol+SOC has spin–orbit coupling. Sizes are nominal. The ballistic conductance counts the open channels at 300 K, and isn't a resistivity. It hasn't been checked against measurements."], "members": [{"member": "0.41 nm, of Au2", "r²SCAN": 1.1, "PBEsol": 1.23, "RPBE": 0.7}, {"member": "0.62 nm, of Au3", "r²SCAN": 1.07, "PBEsol": 1.2, "RPBE": 0.68}, {"member": "1.24 nm, of Au6", "r²SCAN": 1.04, "PBEsol": 1.18, "RPBE": 0.65}, {"member": "1.86 nm, of Au9", "r²SCAN": 1.04, "PBEsol": 1.18, "RPBE": 0.65}, {"member": "3.10 nm, of Au15", "r²SCAN": 1.04, "PBEsol": 1.17, "RPBE": 0.65}], "agreement": {"margin": 0.03, "all methods": {"on_each_member's_sign": {"agree": 5, "disagree": 0}, "on_each_pair's_order": {"agree": 3, "disagree": 0, "too_close_to_tell": 7}}, "PBEsol against r²SCAN": {"on_each_member's_sign": {"agree": 5, "disagree": 0}, "on_each_pair's_order": {"agree": 3, "disagree": 0, "too_close_to_tell": 7}, "mean_difference": 0.134, "mean_absolute_difference_as_percent_of_the_mean_size": 12.7, "mean_absolute_difference_in_changes_between_members_as_percent_of_their_mean_size": 20.0}, "RPBE against r²SCAN": {"on_each_member's_sign": {"agree": 5, "disagree": 0}, "on_each_pair's_order": {"agree": 3, "disagree": 0, "too_close_to_tell": 7}, "mean_difference": -0.392, "mean_absolute_difference_as_percent_of_the_mean_size": 37.1, "mean_absolute_difference_in_changes_between_members_as_percent_of_their_mean_size": 13.3}}}]}